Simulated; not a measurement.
{"series": "Adsorption of HfCl4 on H-ended (100) faces", "what_changes": "the semiconductor", "about": "These values are gathered from the members' own records, and the series may have further members that aren't given here. A pair of members is compared in the methods that have both. The methods disagree on it if two put it in opposite orders, each by more than any stated margin, and it's otherwise too close to tell if one is within that margin. Signs are counted likewise. A percentage is null where the mean size is within the margin. Agreement between methods doesn't show that they're right.", "quantities": [{"quantity": "adsorption energy, in eV", "methods_and_checks": ["Plane-wave PAW DFT, with one adsorbate in a periodic slab's cell. A learned potential proposed the poses, r²SCAN+rVV10 relaxed the best, and the other functionals took its lowest structure, which they relaxed again on metals and left as it was elsewhere, so another form may be lower in them. Each value is for the lowest structure found in which the adsorbate stays whole, counted from the clean slab and the free adsorbate, and is negative for binding. A member that reacted in every start, or in effect in its lowest structure, is missing. Reactions weren't searched for and no barrier was calculated, so a member with no remark on a lower product may be only metastable too. Members can also differ in their cell, as each one's coverage shows, and unlike surfaces in their slab's thickness and in how fully they're ended."], "members": [{"member": "diamond(100)-(2×1), with one H on each dimer atom", "note": "1.0 per nm²; no bond to the surface; its class is unchecked against measurements", "r²SCAN+rVV10": -0.39, "rev-vdW-DF2": -0.33, "RPBE-D3": -0.38, "HSE06-D3": -0.49, "ωB97M-V": -0.47}, {"member": "Si(100)-(2×1), with one H on each dimer atom", "note": "0.8 per nm²; Hf bonded to the surface's H at 2.32 Å; its class is unchecked against measurements", "r²SCAN+rVV10": -0.46, "rev-vdW-DF2": -0.43, "RPBE-D3": -0.43, "HSE06-D3": -0.69, "ωB97M-V": -0.58}, {"member": "Si₀.₅Ge₀.₅(100)-(2×1), with one H on each dimer atom", "note": "0.8 per nm²; Hf bonded to the surface's H at 2.31 Å; its class is unchecked against measurements", "r²SCAN+rVV10": -0.51, "rev-vdW-DF2": -0.45, "RPBE-D3": -0.48, "HSE06-D3": -0.75, "ωB97M-V": -0.63}, {"member": "Ge(100)-(2×1), with one H on each dimer atom", "note": "0.8 per nm²; Hf bonded to the surface's H at 2.32 Å; its class is unchecked against measurements", "r²SCAN+rVV10": -0.56, "rev-vdW-DF2": -0.46, "RPBE-D3": -0.53, "HSE06-D3": -0.8, "ωB97M-V": -0.68}, {"member": "GaAs(100)-(2×2), ending in As dimers with one H each", "note": "0.8 per nm²; Hf bonded to the surface's As at 2.95 Å; its class is unchecked against measurements", "r²SCAN+rVV10": -0.9, "rev-vdW-DF2": -0.73, "RPBE-D3": -0.85, "HSE06-D3": -1.24, "ωB97M-V": -1.06}, {"member": "InP(100)-(2×2), ending in P dimers with one H each", "note": "0.7 per nm²; Hf bonded to the surface's P at 2.65 Å; its class is unchecked against measurements", "r²SCAN+rVV10": -1.24, "rev-vdW-DF2": -1.05, "RPBE-D3": -1.1, "HSE06-D3": -1.55, "ωB97M-V": -1.38}], "agreement": {"margin": 0.05, "all methods": {"on_each_member's_sign": {"agree": 6, "disagree": 0}, "on_each_pair's_order": {"agree": 11, "disagree": 0, "too_close_to_tell": 4}}, "rev-vdW-DF2 against r²SCAN+rVV10": {"on_each_member's_sign": {"agree": 6, "disagree": 0}, "on_each_pair's_order": {"agree": 12, "disagree": 0, "too_close_to_tell": 3}, "mean_difference": 0.102, "mean_absolute_difference_as_percent_of_the_mean_size": 15.0, "mean_absolute_difference_in_changes_between_members_as_percent_of_their_mean_size": 20.8}, "RPBE-D3 against r²SCAN+rVV10": {"on_each_member's_sign": {"agree": 6, "disagree": 0}, "on_each_pair's_order": {"agree": 12, "disagree": 0, "too_close_to_tell": 3}, "mean_difference": 0.0483, "mean_absolute_difference_as_percent_of_the_mean_size": 7.1, "mean_absolute_difference_in_changes_between_members_as_percent_of_their_mean_size": 12.6}, "HSE06-D3 against r²SCAN+rVV10": {"on_each_member's_sign": {"agree": 6, "disagree": 0}, "on_each_pair's_order": {"agree": 13, "disagree": 0, "too_close_to_tell": 2}, "mean_difference": -0.243, "mean_absolute_difference_as_percent_of_the_mean_size": 36.0, "mean_absolute_difference_in_changes_between_members_as_percent_of_their_mean_size": 25.6}, "ωB97M-V against r²SCAN+rVV10": {"on_each_member's_sign": {"agree": 6, "disagree": 0}, "on_each_pair's_order": {"agree": 13, "disagree": 0, "too_close_to_tell": 2}, "mean_difference": -0.123, "mean_absolute_difference_as_percent_of_the_mean_size": 18.2, "mean_absolute_difference_in_changes_between_members_as_percent_of_their_mean_size": 8.2}}}]}